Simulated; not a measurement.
{"material": "C2/m Ca₃V₂O₈(100) on Cmc2₁ Gd₃GaO₆(110)", "family": "junctions of semiconductors and insulators", "design": {"substrate": "Gd3GaO6", "film": "Ca3V2O8", "fit": 1}, "method": "One abrupt interface between two stoichiometric slabs in vacuum, at 0 K, with the film strained to the substrate. Indices are on the axes of each space group's standard setting. Each crystal was relaxed beforehand in r²SCAN+rVV10 in VASP. The learned potential PET-MAD ranked its faces and endings, and with D3 chose the arrangement, and but for magnetic metals and some other magnets set the film's thinning and inner displacements and each slab's far face, which DFT holds as they are. r²SCAN+rVV10 in our DFT code (PAW, 480 eV, dipole correction) relaxed up to 6 Å on each side of the interface, and the same atoms of each slab alone, for up to three pairs of endings. The values are those of the pair with the highest work of separation less the cost of its two cuts, which is the potential's less what the bare slabs gain in DFT. Band edges are those of the unstrained bulk crystals in HSE06, plus any spin–orbit shift from r²SCAN in VASP, lined up by the atoms' potentials in each slab's middle, and followed to the interface along any field there.", "check_against_measurements": {"summary": "The valence offsets were compared with published measurements on 103 pairs, whatever face was measured, and the conduction offsets on 40, many of them derived from measured gaps. They were 0.91 and 0.93 eV off (root mean square). Half of the valence offsets were within 0.38 eV, but 19 missed by over 1 eV, and the worst by 3.9 eV. Sorted afterwards, those with a face that is said to be made neutral by a partly filled plane, or with a warning of a field, did no better than predicting no change, and those with a gap of over 6 eV were about 1.2 eV off. The work and the dipole are unchecked. About a fifth of the library was added after this comparison: most of its magnets, ordered alloys and semimetals, every crystal of over 24 atoms, and those with Pr, Nd or a noble gas.", "properties": {"valence offset": {"bar": "missed, with a mean error in a change of 0.92 eV, against a bar of 0.35 and 1.76 for predicting no change", "least_change_taken_as_resolved": "0.95 eV"}, "conduction offset": {"bar": "missed, with a mean error in a change of 0.70 eV, against a bar of 0.35 and 1.42 for predicting no change", "least_change_taken_as_resolved": "0.95 eV"}}}, "known_limit": "Where our DFT code holds a lanthanide's 4f shell in the core, it uses pslibrary's PAW files with an added f projector. That projector was set by agreement with VASP, so a repeat in VASP isn't wholly independent. Our DFT code often warns that a k-mesh, which is shifted off Γ, lacks the crystal's symmetry. For 107 bulk crystals with that warning, the HSE06 gaps were within 0.1 eV of VASP's. Its effect on the slabs is untested.", "warnings": ["The 4f electrons of Gd are held in the core, as for a trivalent atom, by pslibrary's PAW files with an added f projector that was set by agreement with VASP.", "Nothing tests how far the two crystals would react in time, or whether this interface could be grown. Other faces, endings or oxygen contents can give very different values."], "caution": "Some of these results are doubtful; see the notes after them.", "substrate": {"formula": "Gd3GaO6", "space_group": "Cmc2_1", "lattice_lengths_A": [8.907, 11.164, 5.448], "face": "(110)", "cells_in_the_ending": 1, "outer_planes_before_relaxing": "O, GdO at 0.4 Å, GaO at 1.2 Å, GdO at 1.9 Å", "on_the_relaxed_bare_face": "each element's outermost atom lies at a depth of 0.0 Å for O, 0.2 Å for Gd and 0.7 Å for Ga", "hse06_gap_eV": 5.33, "r2scan_rvv10_gap_without_spin_orbit_coupling_eV": 4.24, "spin_orbit_coupling_included": true, "bare_ionisation_energy_eV": 6.17, "bare_electron_affinity_eV": 0.85}, "film": {"formula": "Ca3V2O8", "space_group": "C2/m", "lattice_lengths_A": [9.512, 5.483, 7.035], "face": "(100)", "cells_in_the_ending": 1, "outer_planes_before_relaxing": "O, CaO at 0.4 Å, V at 1.2 Å, CaO₂ at 1.9 Å (the cut goes through a plane of O₂, and leaves it partly filled, with O)", "on_the_relaxed_bare_face": "each element's outermost atom lies at a depth of 0.0 Å for O, 0.7 Å for Ca and 1.1 Å for V", "note": "The lattice lengths are the unstrained crystal's, and the bare levels the strained film's.", "hse06_gap_eV": 5.0, "r2scan_rvv10_gap_without_spin_orbit_coupling_eV": 3.83, "spin_orbit_coupling_included": false, "bare_ionisation_energy_eV": 7.66, "bare_electron_affinity_eV": 2.65}, "fit": "1 cell of Ca₃V₂O₈(100) on 1 of Gd₃GaO₆(110), with [010] along [001], in 38.9 Å² and 125 atoms; the film is strained by +1.5% and −0.6% in the plane and −0.8% along its normal", "values": {"valence_offset_eV": -0.29, "conduction_offset_eV": -0.61, "work_of_separation_J_per_m2": 1.89, "shortest_distance_across_A": 2.29, "interface_dipole_eV": 1.19, "alignment": "staggered (type II), with the lower conduction edge in Ca₃V₂O₈ and the higher valence edge in Gd₃GaO₆"}, "standard_errors": {}, "definitions": {"valence_offset_eV": "The film's valence edge less the substrate's.", "conduction_offset_eV": "The film's conduction edge less the substrate's.", "work_of_separation_J_per_m2": "The energy to part the interface into two relaxed slabs, with the film still strained.", "shortest_distance_across_A": "The shortest distance between an atom of the substrate and one of the film.", "interface_dipole_eV": "How far joining raises the film's levels against the substrate's, from where a common vacuum level puts them."}, "search": ["the learned potential PET-MAD, with D3's dispersion, relaxed 32 placings, and has a work of separation of 1.90 J/m² for this one", "Gd₃GaO₆ ends, before relaxing and in one cell of its face, in O, GdO at 0.4 Å, GaO at 1.2 Å, GdO at 1.9 Å", "Ca₃V₂O₈ ends, before relaxing and in one cell of its face, in O, CaO at 0.4 Å, V at 1.2 Å, CaO₂ at 1.9 Å (the cut goes through a plane of O₂, and leaves it partly filled, with O)", "the potential has no spin, and was given Y in place of Gd"], "other_endings": [], "bonding": "shortest distance across 2.29 Å (Ca–O, the film's atom first); contacts within 1.17 times their covalent radii and 0.7 Å of both atoms' shortest: Ca–O 7.7 per nm² at 2.29–2.57 Å, O–Gd 10.3 per nm² at 2.47–2.98 Å", "structure": {"cell_A": [[5.448, 0.0, 0.0], [0.0, 7.141, 0.0], [0.0, 0.0, 56.0]], "symbols": "O Gd O Ga O Gd O O Gd O O Gd O O Gd O Ga O Gd O O Gd O Ga O Gd O O Gd O O Gd O O Gd O Ga O Gd O O Gd O Ga O Gd O O Gd O O Gd O O Gd O Ga O Gd O O Ca O V O O Ca O O V O Ca O O Ca O V O O Ca O O V O Ca O O Ca O V O O Ca O O V O Ca O O Ca O V O O Ca O O V O Ca O O Ca O V O O Ca O O V O Ca O", "substrate_atoms": 60, "positions_from_the_learned_potential_A": [[1.18, 6.86, 7.14], [0.46, 4.82, 7.42], [1.3, 2.86, 7.39], [0.49, 1.28, 7.87], [4.15, 1.4, 8.19], [2.95, 6.75, 8.77], [4.21, 4.8, 8.66], [1.55, 5.0, 9.23], [2.77, 3.04, 9.3], [1.46, 1.11, 9.54], [4.15, 6.88, 10.65], [0.01, 4.86, 10.83], [4.22, 2.96, 11.03], [1.49, 3.22, 11.32], [0.26, 1.37, 11.43], [1.31, 6.47, 12.04], [3.14, 6.65, 12.18], [4.1, 5.17, 12.79], [2.97, 3.18, 12.91], [3.89, 0.85, 13.25], [1.17, 1.53, 13.79], [0.24, 6.34, 14.13], [1.37, 4.36, 14.25], [0.41, 2.87, 14.86], [4.04, 3.08, 15.03], [2.97, 1.04, 15.6], [4.21, 6.31, 15.78], [1.48, 6.58, 16.0], [2.72, 4.66, 16.29], [1.37, 2.61, 16.45], [4.1, 1.36, 17.56], [5.44, 6.45, 17.72], [4.21, 4.53, 18.01], [1.48, 4.8, 18.22], [0.24, 2.93, 18.41], [1.32, 0.89, 18.98], [3.14, 1.1, 19.14], [4.1, 6.75, 19.75], [2.97, 4.77, 19.87], [3.89, 2.44, 20.21], [1.17, 3.12, 20.75], [0.24, 0.79, 21.09], [1.37, 5.94, 21.21], [0.4, 4.46, 21.79], [4.03, 4.65, 21.95], [2.96, 2.61, 22.53], [4.21, 0.73, 22.69], [1.48, 1.02, 22.95], [2.71, 6.25, 23.22], [1.4, 4.21, 23.34], [4.13, 2.9, 24.41], [5.44, 0.9, 24.66], [4.22, 6.15, 24.88], [1.5, 6.35, 25.19], [0.19, 4.5, 25.22], [1.31, 2.58, 25.86], [3.13, 2.71, 26.01], [4.02, 1.19, 26.6], [3.04, 6.32, 26.79], [3.95, 4.13, 26.89], [5.08, 0.23, 48.86], [3.07, 6.62, 48.12], [4.98, 2.87, 48.12], [0.1, 1.36, 47.7], [1.68, 4.98, 47.15], [4.26, 5.35, 46.63], [3.22, 3.12, 46.64], [4.58, 1.01, 46.29], [1.84, 1.25, 47.32], [0.39, 5.03, 46.02], [0.3, 3.59, 45.12], [3.15, 6.81, 44.91], [0.74, 6.29, 44.9], [2.88, 2.02, 44.53], [0.42, 1.48, 44.25], [3.12, 4.77, 44.0], [3.07, 3.24, 43.33], [4.45, 0.09, 42.73], [1.68, 0.09, 42.72], [0.34, 5.16, 42.53], [1.68, 3.1, 42.33], [4.46, 3.1, 42.33], [3.07, 7.09, 41.73], [3.07, 5.61, 40.93], [0.34, 1.78, 40.83], [3.07, 1.18, 40.55], [0.34, 4.16, 40.29], [3.07, 3.56, 40.0], [0.34, 6.88, 39.89], [0.34, 5.39, 39.1], [1.73, 2.24, 38.5], [4.4, 2.24, 38.5], [3.07, 0.17, 38.31], [4.4, 5.24, 38.11], [1.73, 5.24, 38.11], [0.34, 2.1, 37.51], [0.34, 0.61, 36.71], [3.07, 3.93, 36.61], [0.35, 3.33, 36.32], [3.07, 6.31, 36.06], [0.34, 5.7, 35.77], [3.07, 1.89, 35.66], [3.07, 0.4, 34.87], [4.45, 4.39, 34.28], [1.68, 4.39, 34.27], [0.34, 2.32, 34.08], [1.68, 0.25, 33.88], [4.46, 0.25, 33.88], [3.08, 4.2, 33.28], [3.05, 2.65, 32.59], [0.27, 5.92, 32.54], [3.26, 5.4, 32.03], [5.42, 0.96, 31.65], [2.97, 0.66, 31.42], [0.37, 3.7, 31.96], [0.21, 2.44, 30.86], [1.31, 6.12, 30.34], [4.25, 6.13, 28.94], [2.87, 4.35, 29.88], [4.36, 2.65, 29.77], [1.61, 2.36, 29.88], [0.53, 6.14, 28.82], [1.24, 4.8, 27.97], [0.18, 2.42, 27.86], [1.16, 0.28, 27.93]], "relaxed_positions_A": [[1.18, 6.86, 7.14], [0.46, 4.82, 7.42], [1.3, 2.86, 7.39], [0.49, 1.28, 7.87], [4.15, 1.4, 8.19], [2.95, 6.75, 8.77], [4.21, 4.8, 8.66], [1.55, 5.0, 9.23], [2.77, 3.04, 9.3], [1.46, 1.11, 9.54], [4.15, 6.88, 10.65], [0.01, 4.86, 10.83], [4.22, 2.96, 11.03], [1.49, 3.22, 11.32], [0.26, 1.37, 11.43], [1.31, 6.47, 12.04], [3.14, 6.65, 12.18], [4.1, 5.17, 12.79], [2.97, 3.18, 12.91], [3.89, 0.85, 13.25], [1.17, 1.53, 13.79], [0.24, 6.34, 14.13], [1.37, 4.36, 14.25], [0.41, 2.87, 14.86], [4.04, 3.08, 15.03], [2.97, 1.04, 15.6], [4.21, 6.31, 15.78], [1.48, 6.58, 16.0], [2.72, 4.66, 16.29], [1.37, 2.61, 16.45], [4.1, 1.36, 17.56], [5.44, 6.45, 17.72], [4.21, 4.53, 18.01], [1.48, 4.8, 18.22], [0.24, 2.93, 18.41], [1.32, 0.89, 18.98], [3.14, 1.1, 19.14], [4.1, 6.75, 19.75], [2.97, 4.77, 19.87], [3.89, 2.44, 20.21], [1.17, 3.12, 20.75], [0.24, 0.79, 21.09], [1.37, 5.94, 21.21], [0.41, 4.46, 21.8], [4.05, 4.67, 21.99], [2.96, 2.62, 22.54], [4.21, 0.74, 22.74], [1.48, 1.02, 22.98], [2.71, 6.24, 23.27], [1.37, 4.2, 23.38], [4.09, 2.92, 24.48], [5.43, 0.91, 24.71], [4.2, 6.17, 24.97], [1.5, 6.35, 25.25], [0.19, 4.51, 25.29], [1.3, 2.57, 25.95], [3.12, 2.73, 26.09], [4.01, 1.22, 26.71], [3.02, 6.34, 26.88], [3.93, 4.13, 27.01], [5.1, 0.18, 48.92], [3.1, 6.57, 48.18], [5.0, 2.82, 48.19], [0.13, 1.31, 47.76], [1.7, 4.93, 47.21], [4.28, 5.31, 46.7], [3.24, 3.07, 46.71], [4.6, 0.96, 46.35], [1.86, 1.21, 47.39], [0.42, 4.99, 46.09], [0.32, 3.55, 45.19], [3.17, 6.77, 44.98], [0.76, 6.25, 44.97], [2.91, 1.98, 44.6], [0.44, 1.44, 44.32], [3.14, 4.73, 44.07], [3.09, 3.2, 43.39], [4.48, 0.05, 42.79], [1.7, 0.05, 42.79], [0.37, 5.12, 42.6], [1.7, 3.05, 42.4], [4.48, 3.05, 42.4], [3.09, 7.05, 41.8], [3.09, 5.56, 41.0], [0.37, 1.74, 40.9], [3.09, 1.14, 40.61], [0.37, 4.12, 40.35], [3.09, 3.51, 40.07], [0.37, 6.84, 39.95], [0.37, 5.35, 39.17], [1.75, 2.19, 38.57], [4.42, 2.2, 38.57], [3.09, 0.13, 38.38], [4.43, 5.2, 38.17], [1.76, 5.2, 38.17], [0.37, 2.05, 37.57], [0.37, 0.57, 36.77], [3.09, 3.89, 36.67], [0.37, 3.28, 36.39], [3.09, 6.26, 36.13], [0.37, 5.66, 35.84], [3.09, 1.84, 35.73], [3.09, 0.35, 34.94], [4.48, 4.34, 34.34], [1.7, 4.34, 34.34], [0.37, 2.27, 34.15], [1.7, 0.21, 33.95], [4.48, 0.21, 33.95], [3.1, 4.16, 33.34], [3.08, 2.61, 32.66], [0.29, 5.9, 32.61], [3.29, 5.36, 32.09], [5.45, 0.95, 31.74], [3.01, 0.65, 31.37], [0.43, 3.68, 32.02], [0.24, 2.42, 30.93], [1.34, 6.13, 30.42], [4.23, 6.15, 29.1], [2.86, 4.32, 29.94], [4.37, 2.63, 29.86], [1.62, 2.31, 29.94], [0.51, 6.14, 28.93], [1.19, 4.78, 28.08], [0.16, 2.43, 27.93], [1.1, 0.27, 28.0]], "largest_force_eV_per_A": 0.031}, "notes_on_the_results": {"warnings": ["Ca₃V₂O₈'s bare levels, and so the dipole, are those of its partly filled plane, and may be far from a real surface's. So may the line-up, where the crystals hardly bond.", "The joined cell has rearranged, moving an atom of Ca in Ca₃V₂O₈ by 2.9 Å, and another search could end elsewhere."]}, "run_times": ["structure search with the learned potential PET-MAD and D3 (125 atoms): 394 s on 16 vCPUs (AMD EPYC).", "r²SCAN+rVV10 potentials and edges of a bulk crystal in our DFT code (20 atoms): 8 s on 16 vCPUs (AMD EPYC).", "HSE06 band edges of a bulk crystal in our DFT code (20 atoms): 67 s on 60 vCPUs (AMD EPYC).", "r²SCAN+rVV10 potentials and edges of a bulk crystal in our DFT code (13 atoms): 6 s on 16 vCPUs (AMD EPYC).", "HSE06 band edges of a bulk crystal in our DFT code (13 atoms): 10 s on 16 vCPUs (AMD EPYC).", "r²SCAN+rVV10 relaxation of a slab in our DFT code, 2 runs (60 to 125 atoms): 164 to 1,339 s each on 16 vCPUs (AMD EPYC).", "r²SCAN+rVV10 single point of a slab in our DFT code, 2 runs (60 to 125 atoms): 64 to 831 s each on 16 vCPUs (AMD EPYC).", "r²SCAN+rVV10 relaxation of a slab in our DFT code (65 atoms): 79 s on 16 vCPUs (AMD EPYC).", "r²SCAN+rVV10 single point of a slab in our DFT code (65 atoms): 32 s on 16 vCPUs (AMD EPYC)."]}